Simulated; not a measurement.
{"formula": "Cs3USe4", "space_group": "P2/c", "property": "Bader charges", "method": {"name": "r²SCAN+rVV10, with Bader's analysis of the density", "program": "our DFT code", "known_error": "In our tests on over 100 crystals, our DFT code's and VASP's mean charges of an element differed by 0.01 e in the median, and by about 0.3 e at most, in perchlorates, where our DFT code's match a calculation with all the electrons."}, "notes": ["Sites are numbered by element in the order of the structure's list, and are given only where an element's atoms differ by 0.05 e or more.", "A Bader charge is not an oxidation state: in a salt it's usually smaller, and in an alloy it also counts how the atoms share the space.", "Our own script averages the atoms' charges, and gives any maximum of the density on a bond between two like atoms of a non-metal or metalloid to those atoms.", "The values leave out spin–orbit coupling.", "The remaining notes are on the crystal's structure and ground state.", "A partly filled 5f shell has several states in r²SCAN, and a calculation can end in one that is up to 0.1 eV per atom above the lowest, with another gap and another ranking of the magnetic orders.", "The ground state's moments on uranium are the spins alone, without the orbital moments that spin–orbit coupling brings. The real moments on uranium, and their order, may be quite different, or they may vanish.", "r²SCAN puts the filled 5f levels of uranium too high and the empty ones too low, so the real gap may be much wider than r²SCAN's.", "With spin–orbit coupling a gap in r²SCAN+rVV10 is usually too narrow, so it needn't be nearer the real one than the gap without.", "r²SCAN+rVV10 can choose the wrong magnetic order, or give one to a crystal that really has none."], "caution": "The crystal's structure or ground state is in some doubt; see the notes after the results.", "values": {"mean_charges_e": {"Cs": 0.78, "U": 2.02, "Se": -1.09}, "charges_of_unlike_sites_e": {"Se1": -1.13, "Se2": -1.05}, "mean_basin_volumes_Å3": {"Cs": 40.5, "U": 20.4, "Se": 40.5}}, "structure": {"cell": {"a": 8.707, "b": 9.75, "c": 7.63, "beta": 108.41}, "sites": [["Cs", "2e", 0, 0.0979, 0.25], ["Cs", "2e", 0, 0.6051, 0.25], ["Cs", "2f", 0.5, 0.3953, 0.25], ["U", "2f", 0.5, 0.89, 0.25], ["Se", "4g", 0.2893, 0.3008, 0.5582], ["Se", "4g", 0.3264, 0.097, 0.007]], "relaxed_in": "r²SCAN+rVV10", "starting_structure": "a guess, made by putting other elements into another crystal's structure, and relaxing or resizing it with learned potentials"}, "ground_state": {"method": "r²SCAN+rVV10", "program": "our DFT code", "energy_above_hull_meV_per_atom": 0, "magnetic_order": "antiferromagnetic"}, "notes_on_the_results": {"notes": ["The remaining notes are on the crystal's structure and ground state.", "The ground state's band edges weren't searched for again with spin–orbit coupling, so its gap with that may be too wide."]}, "run_times": {"this_property": ["Our DFT code, r²SCAN+rVV10 single point with Bader charges (32 atoms, 36 k-points, spin-polarised): 2.8 min on 16 vCPUs (Intel Xeon)."]}}